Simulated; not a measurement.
{"property": "nucleation of a metal on a surface: a small cluster, flat against heaped", "metal": "Zn", "atoms": 5, "substrate": "bare Ge(100), with buckled dimers (p(2×2))", "series": ["Zn clusters on bare Ge(100), with buckled dimers (p(2×2)), by the number of atoms", "Clusters of 5 atoms on bare Ge(100), with buckled dimers (p(2×2)), by the metal", "Clusters of 5 Zn atoms, by the substrate"], "slab": "The slab was cut from the bulk crystal, with 7 atomic layers and an H-capped back. The lowest 2 layers and their H are held. Its cell has 72 atoms. The p(2×2) buckling stands in for the real face's closely related c(4×2).", "method": "Plane-wave PAW DFT, with a dipole correction, a 2×2 k-mesh shifted off Γ and 0.03 eV of Gaussian smearing, from which the energies are extrapolated to none. r²SCAN+rVV10 (cutoff 510 eV) chose the structures. PBEsol (510 eV) and rev-vdW-DF2 (510 eV) relaxed those again wherever they give a value, with no wider search. All are on r²SCAN+rVV10's lattice. In the DFT code each final energy had a search for lower electronic states with collinear spins, which doesn't try every magnetic order. There is no spin–orbit, zero-point or thermal term, and no vibrations were calculated. The free atom is in each method's lowest state, which needn't be the real atom's.", "search": "The learned potentials PET-MAD-S v1.6.0 and PET-OMat-S v1.0.0 (with D3) and a third one relaxed 510 random, grown and altered starts, and any that split or came within 4.3 Å of its periodic image was dropped. r²SCAN+rVV10 at 450 eV on a 1×1 k-mesh shifted off Γ began to relax 22 of their low structures, and went on with 8, of which 3 had the full settings. A potential also chose some of the relaxations' steps, but every structure here ends on DFT's own forces (at most 0.06 eV/Å, or 0.08 in the other relaxed methods).", "definitions": "A cluster is heaped if an atom sits on top of others, or stands over 1.2 Å above one and clearly further from the slab, so an upright one counts. Any other is called flat, and can be tilted, puckered or even three-dimensional. Either may be a saddle. One under which a bond of the slab has parted counts apart, as reacted. Reactions, alloying and defects weren't searched for. But for their difference, the energies are of the lower of flat and heaped, and a positive binding is a gain.", "known_errors": "This method missed our own marks against measurements. In r²SCAN+rVV10, dimers' binding on metals had a median error of 47% (0.09 eV; always guessing the measured median gives 34%), too strong in 6 of 14, with the right sign in 10 of 11 changes over 0.1 eV. Lone atoms' binding, nearly all on metals, had a median error of 26% (0.53 eV; always guessing the measured median gives 15%), too strong in 21 of 26, with the right sign in 48 of 62 changes over 0.1 eV. Whether the flat cluster of six is the lower gave the observed wetting in 50 of 59 pairs, and wrongly said 'wets' in 9 and 'does not wet' in 0, while guessing that metals alone are wetted gets 50. No nitride, silica or passivated face was among these. A search of twice the effort from another seed, on 25 random pairs of this sort, ended over 0.1 eV lower for 8 of 129 structures and as much higher for 1 (by at most 1.2 eV, or 11% of that one's binding against free atoms). It found 6 forms that the first hadn't, and missed 3. With a denser mesh (and a metal one layer thicker) or a wider sheet, the binding per atom of 12 clusters of four against free atoms moved by at most 0.09 eV (2%). Heaped less flat moved by at most 0.11 eV (10% of its mean size), but for one case whose new search missed the lowest heap, by 2.0 eV.", "doubts": ["Some of these results are doubtful; see the notes after them."], "energies_eV": {"heaped less flat, for the whole cluster (positive if flat is lower)": {"r²SCAN+rVV10": 1.29, "PBEsol": 1.22, "rev-vdW-DF2": 1.03}, "binding per atom, against lone adatoms": {"r²SCAN+rVV10": 0.28, "PBEsol": 0.33, "rev-vdW-DF2": 0.14}, "binding of the last atom, against a lone adatom": {"r²SCAN+rVV10": 0.64, "PBEsol": 0.76, "rev-vdW-DF2": 0.35}, "energy per atom over the bulk metal": {"r²SCAN+rVV10": 0.15, "PBEsol": 0.18, "rev-vdW-DF2": 0.1}, "binding per atom, against free atoms": {"r²SCAN+rVV10": 1.53, "PBEsol": 1.4, "rev-vdW-DF2": 1.0}, "binding against two clusters, of 3 and 2 atoms": {"r²SCAN+rVV10": 0.47, "PBEsol": 0.53, "rev-vdW-DF2": 0.34}}, "agreement_on_the_sign": {"heaped less flat, for the whole cluster (positive if flat is lower)": "all 3 methods agree", "binding per atom, against lone adatoms": "all 3 methods agree"}, "structures_in_r²SCAN+rVV10": {"surface_cell_ang": [[11.31, 0.0], [0.0, 11.31]], "flat": {"shape": "planar", "raised_atoms": 0, "distances_between_neighbours_ang": [2.4, 2.41, 2.55, 2.59], "each_atom's_nearest_in_the_slab_ang": ["Ge 2.45", "Ge 2.56, Ge 2.58, Ge 2.84", "Ge 2.71, Ge 2.74, Ge 2.78, Ge 2.80", "Ge 2.59, Ge 2.60, Ge 2.83", "Ge 2.50, Ge 2.81, Ge 2.84"], "heights_over_the_clean_slab's_highest_atom_but_H_ang": [0.85, 0.92, 1.18, 0.88, 0.84], "largest_move_of_a_slab_atom_but_H_ang": 0.8, "bader_charge_e": 1.03, "atoms'_Hirshfeld_moments_muB": [0.0, 0.0, 0.0, 0.0, 0.0], "moment_of_the_cell_muB": 0.0, "highest_filled_and_lowest_empty_level_on_the_mesh_from_the_vacuum_eV": [-4.74, -4.05], "binding_within_the_cluster_lifted_off_and_frozen_eV": 0.2, "binding_of_that_frozen_cluster_to_the_slab_eV": 7.46, "distance_to_its_periodic_image_ang": 6.3, "atoms_from_its_middle_ang": ["Zn -3.88 2.93 -0.08", "Zn -1.68 1.97 -0.01", "Zn 0.12 0.19 0.25", "Zn 1.98 -1.60 -0.05", "Zn 3.46 -3.50 -0.10"], "nearest_slab_atoms_ang": ["Ge -6.03 3.60 -1.06", "Ge 3.48 -5.82 -1.04", "Ge 0.49 2.51 -1.27", "Ge -2.14 -0.21 -1.31", "Ge 2.34 0.64 -1.30", "Ge -0.28 -2.02 -1.28", "Ge 6.07 -3.06 -1.05", "Ge 1.48 -1.14 -2.81", "Ge -1.25 1.59 -2.79", "Ge 4.45 -4.14 -2.68", "Ge -4.29 4.47 -2.65"]}, "heaped": {"shape": "three-dimensional", "raised_atoms": 1, "distances_between_neighbours_ang": [2.4, 2.41, 2.43, 2.44, 2.87, 2.92, 3.05, 3.07], "each_atom's_nearest_in_the_slab_ang": ["Ge 2.52", "Ge 2.54, Ge 2.78", "Ge 2.42, Ge 2.76", "Ge 3.26", "Ge 2.46"], "heights_over_the_clean_slab's_highest_atom_but_H_ang": [1.18, 1.26, 1.8, 2.56, 1.24], "largest_move_of_a_slab_atom_but_H_ang": 0.99, "bader_charge_e": 0.81, "atoms'_Hirshfeld_moments_muB": [0.0, 0.0, 0.0, 0.0, 0.0], "moment_of_the_cell_muB": 0.0, "highest_filled_and_lowest_empty_level_on_the_mesh_from_the_vacuum_eV": [-4.76, -4.3], "binding_within_the_cluster_lifted_off_and_frozen_eV": 0.93, "binding_of_that_frozen_cluster_to_the_slab_eV": 5.44, "distance_to_its_periodic_image_ang": 8.3, "atoms_from_its_middle_ang": ["Zn 1.55 -1.44 -0.43", "Zn 1.35 1.47 -0.35", "Zn -1.46 1.56 0.20", "Zn 0.06 -0.13 0.95", "Zn -1.50 -1.46 -0.37"], "nearest_slab_atoms_ang": ["Ge -2.41 2.32 -1.90", "Ge -3.43 -1.97 -1.80", "Ge 3.02 -2.91 -1.85", "Ge 2.18 3.37 -1.82", "Ge -0.51 0.53 -2.19", "Ge -1.72 -1.19 -3.44", "Ge 1.23 1.70 -3.45"]}}, "lone_adatom": {"binding_against_the_free_atom_eV": {"r²SCAN+rVV10": 1.25, "PBEsol": 1.07, "rev-vdW-DF2": 0.86}, "in_r²SCAN+rVV10": {"each_atom's_nearest_in_the_slab_ang": ["Ge 2.48, Ge 2.57"], "heights_over_the_clean_slab's_highest_atom_but_H_ang": [0.46], "largest_move_of_a_slab_atom_but_H_ang": 0.73, "bader_charge_e": 0.32, "atoms'_Hirshfeld_moments_muB": [0.0], "moment_of_the_cell_muB": 0.0, "highest_filled_and_lowest_empty_level_on_the_mesh_from_the_vacuum_eV": [-4.84, -4.33]}}, "free_atom's_unpaired_electrons": {"r²SCAN+rVV10": 0.0, "PBEsol": 0.0, "rev-vdW-DF2": 0.0, "HSE06+D3(BJ)": 0.0}, "bulk_metal_cohesive_energy_eV": {"r²SCAN+rVV10": 1.69, "PBEsol": 1.58, "rev-vdW-DF2": 1.1}, "clean_slab_in_r²SCAN+rVV10": {"band_edges_from_the_vacuum_on_a_2x2_mesh_through_Gamma_eV": [-4.95, -4.65]}, "other_runs": "Those of the lone adatom, the clean slab and the other references are in this pair's record of two atoms, and each smaller cluster's in its own.", "notes_on_the_results": {"doubts": ["Under the flat cluster of 4, a slab atom over 4.5 Å away moved by 1.0 Å, so its energy may include a change of the surface itself."]}, "run_times": ["relaxations with a learned potential, and not DFT, 5 runs (77 atoms): 1 to 23 s each on one shared H100.", "search for a cluster's structures on the learned potential PET-MAD-S v1.6.0 (77 atoms): 402 s on 8 vCPUs (Intel Xeon).", "search for a cluster's structures on the learned potential PET-OMat-S v1.0.0 (77 atoms): 372 s on 8 vCPUs (Intel Xeon).", "r²SCAN+rVV10 points of a first look at a cluster, in the DFT code, 11 runs (77 atoms): 11 to 17 s each on one H100.", "r²SCAN+rVV10 points of a first look at a cluster (first steps chosen on PET-MAD-S v1.6.0, corrected to them), in the DFT code, 5 runs (77 atoms): 18 to 32 s each on one H100.", "r²SCAN+rVV10 points of a first look at a cluster (first steps chosen on PET-OMat-S v1.0.0, corrected to them), in the DFT code, 6 runs (77 atoms): 17 to 20 s each on one H100.", "r²SCAN+rVV10 points that relax a cluster, in the DFT code, 5 runs (77 atoms): 8 to 15 s each on one H100.", "r²SCAN+rVV10 points that relax a cluster (first steps chosen on PET-MAD-S v1.6.0, corrected to them), in the DFT code, 2 runs (77 atoms): 30 to 40 s each on one H100.", "r²SCAN+rVV10 points that relax a cluster (first steps chosen on PET-OMat-S v1.0.0, corrected to them), in the DFT code (77 atoms): 18 s on one H100.", "r²SCAN+rVV10 points that relax a cluster, with the search for lower states, in the DFT code, 3 runs (77 atoms): 22 to 26 s each on one H100.", "PBEsol points that relax a cluster, with the search for lower states, in the DFT code, 2 runs (77 atoms): 17 to 21 s each on one H100.", "rev-vdW-DF2 points that relax a cluster, with the search for lower states, in the DFT code, 2 runs (77 atoms): 20 s each on one H100.", "r²SCAN+rVV10 single points of a cluster lifted off its slab, with the search for lower states, in the DFT code, 2 runs (5 atoms): 10 s each on one H100."]}